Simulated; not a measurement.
{"formula": "WTcIr2", "space_group": "Cmcm", "property": "plasma frequency and Fermi velocity", "method": {"name": "r²SCAN", "program": "The DFT code and BoltzTraP2 26.3.1", "known_error": "In our tests on 28 metals, its plasma frequencies missed the measured ones by 13% in the median and were mostly too high, most of all in the magnets Fe and FeSn, at 1.7 and 2.6 times the measured."}, "notes": ["BoltzTraP2 interpolated the bands from 2024 irreducible k-points. The sums over the Fermi surface are at 300 K, without spin–orbit coupling. The plasma frequency is Drude's, unscreened. All electrons are taken to have one mean free path λ, which isn't calculated. Correlations that make electrons heavier are left out."], "caution": "The crystal's structure or ground state is in some doubt; see the notes after the results.", "values": {"plasma_frequency_eV": 5.21, "rms_fermi_velocity_1e5_m_per_s": 5.51, "resistivity_times_mean_free_path_1e-16_ohm_m2": 10.8, "lowest_plasma_frequency_eV": 4.49, "highest_plasma_frequency_eV": 6.1, "resistivity_times_mean_free_path_along_best_axis_1e-16_ohm_m2": 8.12, "resistivity_times_mean_free_path_along_worst_axis_1e-16_ohm_m2": 13.3}, "structure": {"cell": {"a": 5.476, "b": 9.612, "c": 4.392}, "sites": [["W", "4c", 0, 0.1674, 0.25], ["Tc", "4c", 0, 0.6661, 0.25], ["Ir", "8g", 0.2483, 0.4146, 0.25]], "relaxed_in": "r²SCAN", "starting_structure": "a guess, made by putting other elements into another crystal's structure, and relaxing or resizing it with learned potentials"}, "ground_state": {"method": "r²SCAN", "program": "dft", "energy_above_hull_meV_per_atom": 0, "magnetic_order": "none"}, "notes_on_the_results": {"notes": ["The plasma frequency is 6.10 eV along c, 4.90 along b and 4.49 along a, with a root mean square of 5.21. On their own k-mesh, these sums have 0.49 states per eV and atom at the Fermi level.", "The resistivity times λ is 8.12 × 10⁻¹⁶ Ω m² along c, 12.7 along b and 13.3 along a, with a harmonic mean of 10.8.", "The remaining notes are on the crystal's structure and ground state.", "Learned potentials relaxed some other structures of this formula and put them higher, and DFT didn't calculate them, so one may still be lower."]}, "run_times": {"this_property": ["r²SCAN single point with band energies (8 atoms, 360 k-points, bands at 125 k-points): 23 s on 4 vCPUs (Intel Xeon).", "r²SCAN single point with band energies, 7 runs (8 atoms, 360 k-points): from 9 s to 23 s (both of those: bands at 1,012 k-points) on 16 vCPUs, summing to 1.7 min.", "BoltzTraP2, band interpolation and Boltzmann transport, 4 runs (8 atoms, 9 bands): from 10 s (295 irreducible k-points) to 31 s (2,024 irreducible k-points) on 4 vCPUs (AMD EPYC), summing to 63 s.", "Together these used 32 vCPU-minutes."]}}